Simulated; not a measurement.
{"property": "nucleation of a metal on a surface: a small cluster, flat against heaped", "metal": "Mo", "atoms": 5, "substrate": "bare MgO(100)", "series": ["Mo clusters on bare MgO(100), by the number of atoms", "Clusters of 5 atoms on bare MgO(100), by the metal", "Clusters of 5 Mo atoms, by the substrate"], "slab": "The slab was cut from the bulk crystal, with 3 planes, of which the lowest is held. Its back is bare and relaxed. Its cell has 96 atoms.", "method": "Plane-wave PAW DFT, with a dipole correction, a 2×2 k-mesh shifted off Γ and 0.03 eV of Gaussian smearing, from which the energies are extrapolated to none. r²SCAN+rVV10 (cutoff 570 eV) chose the structures. PBEsol (510 eV) and rev-vdW-DF2 (510 eV) relaxed those again wherever they give a value, with no wider search. All are on r²SCAN+rVV10's lattice. In the DFT code each final energy had a search for lower electronic states with collinear spins, which doesn't try every magnetic order. There is no spin–orbit, zero-point or thermal term, and no vibrations were calculated. The free atom is in each method's lowest state, which needn't be the real atom's.", "search": "The learned potentials PET-MAD-S v1.6.0 and PET-OMat-S v1.0.0 (with D3) and a third one relaxed 510 random, grown and altered starts, and any that split or came within 4.3 Å of its periodic image was dropped. r²SCAN+rVV10 at 450 eV on a 1×1 k-mesh shifted off Γ began to relax 22 of their low structures, and went on with 3, of which 2 had the full settings. A potential also chose some of the relaxations' steps, but every structure here ends on DFT's own forces (at most 0.06 eV/Å, or 0.08 in the other relaxed methods).", "definitions": "A cluster is heaped if an atom sits on top of others, or stands over 1.2 Å above one and clearly further from the slab, so an upright one counts. Any other is called flat, and can be tilted, puckered or even three-dimensional. Either may be a saddle. One under which a bond of the slab has parted counts apart, as reacted. Reactions, alloying and defects weren't searched for. But for their difference, the energies are of the lower of flat and heaped, and a positive binding is a gain.", "known_errors": "This method missed our own marks against measurements. In r²SCAN+rVV10, dimers' binding on metals had a median error of 47% (0.09 eV; always guessing the measured median gives 34%), too strong in 6 of 14, with the right sign in 10 of 11 changes over 0.1 eV. Lone atoms' binding, nearly all on metals, had a median error of 26% (0.53 eV; always guessing the measured median gives 15%), too strong in 21 of 26, with the right sign in 48 of 62 changes over 0.1 eV. Whether the flat cluster of six is the lower gave the observed wetting in 50 of 59 pairs, and wrongly said 'wets' in 9 and 'does not wet' in 0, while guessing that metals alone are wetted gets 50. No nitride, silica or passivated face was among these. A search of twice the effort from another seed, on 25 random pairs of this sort, ended over 0.1 eV lower for 8 of 129 structures and as much higher for 1 (by at most 1.2 eV, or 11% of that one's binding against free atoms). It found 6 forms that the first hadn't, and missed 3. With a denser mesh (and a metal one layer thicker) or a wider sheet, the binding per atom of 12 clusters of four against free atoms moved by at most 0.09 eV (2%). Heaped less flat moved by at most 0.11 eV (10% of its mean size), but for one case whose new search missed the lowest heap, by 2.0 eV.", "doubts": ["Some of these results are doubtful; see the notes after them."], "note": "Its flat form's atoms differ in height by 1.0 Å, so that form isn't a level layer.", "energies_eV": {"heaped less flat, for the whole cluster (positive if flat is lower)": {"r²SCAN+rVV10": -1.01, "PBEsol": -0.92, "rev-vdW-DF2": -0.79}, "binding per atom, against lone adatoms": {"r²SCAN+rVV10": 2.36, "PBEsol": 3.55, "rev-vdW-DF2": 3.28}, "binding of the last atom, against a lone adatom": {"r²SCAN+rVV10": 3.05, "PBEsol": 4.37, "rev-vdW-DF2": 4.14}, "energy per atom over the bulk metal": {"r²SCAN+rVV10": 2.99, "PBEsol": 2.98, "rev-vdW-DF2": 2.88}, "binding per atom, against free atoms": {"r²SCAN+rVV10": 3.0, "PBEsol": 4.14, "rev-vdW-DF2": 3.88}, "binding against two clusters, of 3 and 2 atoms": {"r²SCAN+rVV10": 3.93, "PBEsol": 4.49, "rev-vdW-DF2": 4.12}}, "agreement_on_the_sign": {"heaped less flat, for the whole cluster (positive if flat is lower)": "all 3 methods agree", "binding per atom, against lone adatoms": "all 3 methods agree"}, "structures_in_r²SCAN+rVV10": {"surface_cell_ang": [[11.87, 0.0], [0.0, 11.87]], "flat": {"shape": "planar", "raised_atoms": 0, "distances_between_neighbours_ang": [2.05, 2.05, 2.41, 2.41, 2.63, 2.63, 3.18], "each_atom's_nearest_in_the_slab_ang": ["O 2.19", "Mg 3.02", "O 2.05", "Mg 3.02", "O 2.19"], "heights_over_the_clean_slab's_highest_atom_but_H_ang": [2.27, 3.07, 2.06, 3.07, 2.27], "largest_move_of_a_slab_atom_but_H_ang": 0.16, "bader_charge_e": -0.25, "atoms'_Hirshfeld_moments_muB": [0.1, 0.0, -0.1, -0.1, 0.1], "moment_of_the_cell_muB": 0.0, "highest_filled_and_lowest_empty_level_on_the_mesh_from_the_vacuum_eV": [-3.81, -2.82], "binding_within_the_cluster_lifted_off_and_frozen_eV": 9.15, "binding_of_that_frozen_cluster_to_the_slab_eV": 4.82, "distance_to_its_periodic_image_ang": 6.6, "atoms_from_its_middle_ang": ["Mo -0.65 -2.62 -0.27", "Mo 0.94 -1.59 0.52", "Mo -0.57 0.00 -0.49", "Mo 0.94 1.59 0.52", "Mo -0.65 2.62 -0.27"], "nearest_slab_atoms_ang": ["O -0.50 0.00 -2.54", "O -0.51 3.02 -2.42", "O -0.51 -3.02 -2.42", "Mg -2.08 1.51 -2.57", "Mg -2.08 -1.50 -2.57", "Mg 1.13 1.50 -2.49", "Mg 1.13 -1.49 -2.49", "Mg -2.01 -4.49 -2.60", "Mg -2.01 4.49 -2.60", "Mg 1.04 -4.48 -2.55", "Mg 1.04 4.48 -2.55"]}, "heaped": {"shape": "three-dimensional", "raised_atoms": 1, "distances_between_neighbours_ang": [2.22, 2.23, 2.41, 2.41, 2.41, 2.42, 2.47, 2.91, 2.91], "each_atom's_nearest_in_the_slab_ang": ["Mg 3.30", "O 2.06", "O 2.06", "Mg 3.30", "O 4.93"], "heights_over_the_clean_slab's_highest_atom_but_H_ang": [3.37, 2.18, 2.18, 3.38, 4.81], "largest_move_of_a_slab_atom_but_H_ang": 0.21, "bader_charge_e": -0.18, "atoms'_Hirshfeld_moments_muB": [0.1, -0.9, -0.9, 0.1, -0.1], "moment_of_the_cell_muB": -2.0, "highest_filled_and_lowest_empty_level_on_the_mesh_from_the_vacuum_eV": [-3.51, -2.6], "binding_within_the_cluster_lifted_off_and_frozen_eV": 10.73, "binding_of_that_frozen_cluster_to_the_slab_eV": 4.25, "distance_to_its_periodic_image_ang": 8.5, "atoms_from_its_middle_ang": ["Mo 0.00 -1.70 0.19", "Mo 1.23 0.00 -1.00", "Mo -1.23 0.00 -1.00", "Mo 0.00 1.70 0.19", "Mo 0.00 0.00 1.63"], "nearest_slab_atoms_ang": ["O -1.59 0.00 -3.04", "O 1.59 0.00 -3.04", "Mg 0.00 1.66 -3.11", "Mg 0.00 -1.66 -3.11", "Mg 3.03 -1.55 -3.21", "Mg 3.03 1.55 -3.21", "Mg -3.03 -1.55 -3.21", "Mg -3.03 1.55 -3.21"]}}, "lone_adatom": {"binding_against_the_free_atom_eV": {"r²SCAN+rVV10": 0.64, "PBEsol": 0.59, "rev-vdW-DF2": 0.6}, "in_r²SCAN+rVV10": {"each_atom's_nearest_in_the_slab_ang": ["O 2.46"], "heights_over_the_clean_slab's_highest_atom_but_H_ang": [2.51], "largest_move_of_a_slab_atom_but_H_ang": 0.05, "bader_charge_e": -0.03, "atoms'_Hirshfeld_moments_muB": [5.5], "moment_of_the_cell_muB": 6.0, "highest_filled_and_lowest_empty_level_on_the_mesh_from_the_vacuum_eV": [-3.63, -2.05]}}, "free_atom's_unpaired_electrons": {"r²SCAN+rVV10": 6.0, "PBEsol": 6.0, "rev-vdW-DF2": 6.0, "HSE06+D3(BJ)": 6.0}, "bulk_metal_cohesive_energy_eV": {"r²SCAN+rVV10": 5.99, "PBEsol": 7.12, "rev-vdW-DF2": 6.76}, "clean_slab_in_r²SCAN+rVV10": {"band_edges_from_the_vacuum_on_a_2x2_mesh_through_Gamma_eV": [-5.46, -1.36]}, "other_runs": "Those of the lone adatom, the clean slab and the other references are in this pair's record of two atoms, and each smaller cluster's in its own.", "notes_on_the_results": {"doubts": ["The program questioned the state or energy of the flat cluster of 4 in HSE06+D3(BJ) (dispersion_reference_change), the heaped cluster in PBEsol (reoriented_spins) and the heaped cluster in rev-vdW-DF2 (reoriented_spins)."]}, "run_times": ["relaxations with a learned potential, and not DFT, 5 runs (101 atoms): 1 to 27 s each on one shared H100.", "search for a cluster's structures on the learned potential PET-MAD-S v1.6.0 (101 atoms): 996 s on 8 vCPUs (AMD EPYC).", "search for a cluster's structures on the learned potential PET-OMat-S v1.0.0 (101 atoms): 424 s on 8 vCPUs (Intel Xeon).", "r²SCAN+rVV10 points of a first look at a cluster, in the DFT code, 10 runs (101 atoms): 382 to 892 s each on 8 vCPUs (AMD EPYC).", "r²SCAN+rVV10 points of a first look at a cluster (first steps chosen on PET-OMat-S v1.0.0, corrected to them), in the DFT code, 6 runs (101 atoms): 290 to 655 s each on 8 vCPUs (AMD EPYC).", "r²SCAN+rVV10 points of a first look at a cluster (first steps chosen on PET-MAD-S v1.6.0, corrected to them), in the DFT code, 6 runs (101 atoms): 276 to 809 s each on 8 vCPUs (AMD EPYC).", "r²SCAN+rVV10 points that relax a cluster, in the DFT code, 2 runs (101 atoms): 270 to 439 s each on 8 vCPUs (AMD EPYC).", "r²SCAN+rVV10 points that relax a cluster (first steps chosen on PET-MAD-S v1.6.0, corrected to them), in the DFT code (101 atoms): 447 s on 8 vCPUs (AMD EPYC).", "r²SCAN+rVV10 points that relax a cluster, with the search for lower states, in the DFT code, 2 runs (101 atoms): 644 to 1,173 s each on 16 vCPUs (AMD EPYC).", "PBEsol points that relax a cluster, with the search for lower states, in the DFT code, 2 runs (101 atoms): 326 to 373 s each on 16 vCPUs (AMD EPYC).", "rev-vdW-DF2 points that relax a cluster, with the search for lower states, in the DFT code, 2 runs (101 atoms): 324 to 378 s each on 16 vCPUs (AMD EPYC).", "r²SCAN+rVV10 single points of a cluster lifted off its slab, with the search for lower states, in the DFT code, 2 runs (5 atoms): 409 to 463 s each on 8 vCPUs (AMD EPYC)."]}